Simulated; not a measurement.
{"property": "ideal tensile strength", "host": "V2AlC", "host_structure": "MAX-phase", "load": "tension along [2 -1 -1 0]", "series": ["Ideal strengths of MAX-phase V2AlC", "The ideal strength of MAX-phase crystals in tension along [2 -1 -1 0]"], "definition": "The crystal is stretched along [2 -1 -1 0], which is z, with its atoms and the other five stresses relaxed. The x axis is along [0 0 0 1]. The ideal strength is the first peak of the true stress against the engineering strain, along a path that keeps the cell's periodicity and the symmetry that the load leaves. It is an upper bound for a crystal with no defects, and real ones usually fail far below it.", "method": "r²SCAN, PBEsol and RPBE each relaxed the crystal and followed its own path, in VASP 6.6.1 (a patched build), in a cell of 8 atoms with 1,500 k-points and Methfessel–Paxton smearing of 0.2 eV. All values are from plane waves to 600 eV and the PAW datasets V_sv_GW, Al and C_GW_new. Stresses were corrected for the basis's Pulay stress. An optimiser of ours relaxed whatever the load's symmetry leaves free, until what was left should change the stress by about 1% or 0.02 GPa, though a point, even the peak, can be some 6% high where the crystal is about to give way. The highest point was then nudged, within that symmetry, and relaxed again more tightly. A fall of under 2% or 0.12 GPa isn't counted as a peak. The peak is the highest calculated point, so its strain can be off by half a step, and its stress can be about 2% low. The runs had no spin. r²SCAN's path was tested near its highest stress, and further back if it was unstable there. The test took the phonons by finite displacements (Phonopy), at the 4 wavevectors of a supercell of 32 atoms with 128 k-points, and long waves in every direction from the elastic constants under that stress. It misses instabilities at other wavevectors, and any that has healed by that strain. Wavevectors are in the conventional cell's reciprocal vectors. There is no spin–orbit coupling, zero-point motion or temperature.", "known_errors": "On the cases calculated so far, the main method missed its check against published measurements, most of them taken from abstracts or at second hand: the limit in tension should be at least the strength of the best whiskers, nanowires and sheets, and was 2.4 times that at the median of 31 axes. But it was over 10% below in 5, mostly fcc metals along [1 1 0], whose measurements are themselves doubtful. Over all, the order was right in 84% of the pairs whose measurements differ by over 30%. In a sample of cases, a finer k-mesh with less smearing moved most peaks by under 1%, but several metals' by up to 7%. Where a curve pauses, the mesh can also decide whether that pause counts as the first peak, and so change the value severalfold. Single points in a second code, our DFT code, on the same structures gave most peak stresses within 2%, and all over 1 GPa within 6%. A metal's first slope is less certain than its peak. ", "doubts": ["Some of these results are doubtful; see the notes after them."], "peak_stress_GPa": {"r2SCAN": 34.2, "PBEsol": 33.9, "RPBE": 30.8}, "agreement": "The methods span 3.4 GPa, or 10% of their mean size.", "strain_at_the_peak_percent": {"r2SCAN": 22.5, "PBEsol": 22.5, "RPBE": 24.1}, "how_the_path_ends": {"r2SCAN, PBEsol and RPBE": "The stress passes through a smooth peak."}, "earlier_instability": "In r²SCAN the path becomes unstable at very roughly 17.7% strain and 32.0 GPa, which is 93% of its highest stress, by a long elastic wave that runs along about (0, -1, 0) in x, y and z and moves the atoms along (0, 0, 1). The tests place it only between 31.8 and 33.4 GPa. Beyond that the crystal would leave this path. It may fail there, or turn into a less symmetric form that carries more, which wasn't followed.", "peak_stress_over_modulus_under_this_load_r2SCAN": 0.11, "unstrained_crystal": {"space_group": "P6_3/mmc (194)", "conventional_cell_to_which_the_indices_refer": {"r2SCAN": {"a_ang": 2.885, "c_ang": 13.115, "gamma": 120.0}, "PBEsol": {"a_ang": 2.879, "c_ang": 13.03, "gamma": 120.0}, "RPBE": {"a_ang": 2.922, "c_ang": 13.225, "gamma": 120.0}}, "modulus_under_this_load_from_the_elastic_constants_r2SCAN_GPa": 311, "the_same_from_a_parabola_through_the_path's_first_three_points_r2SCAN_GPa": 312, "structure_r2SCAN": {"cell_ang": [[0.0, 0.0, 2.885], [0.0, -2.498, -1.442], [13.115, 0.0, 0.0]], "atoms_ang": ["V 7.682 -1.665 0.000", "V 1.125 -0.833 1.442", "V 5.433 -0.833 1.442", "V 11.990 -1.665 0.000", "Al 3.279 -1.665 0.000", "Al 9.836 -0.833 1.442", "C 0.000 0.000 0.000", "C 6.557 0.000 0.000"]}}, "path_r2SCAN": {"columns": ["strain_percent", "stress_GPa", "energy_meV_per_atom", "volume_change_percent", "strain_along_x_percent", "strain_along_y_percent", "the_Al–Al_bond_that_stretches_most_ang"], "rows": ["0.0 | 0.0 | 0.0 | 0.0 | 0.0 | 0.0 | 2.885", "1.0 | 3.03 | 1.1 | 0.6 | -0.3 | -0.2 | 2.913", "2.5 | 7.27 | 6.8 | 1.4 | -0.6 | -0.4 | 2.957", "5.0 | 13.6 | 25.8 | 2.7 | -1.3 | -0.9 | 3.029", "7.5 | 18.9 | 55.0 | 4.0 | -1.9 | -1.4 | 3.101", "10.0 | 23.4 | 92.6 | 5.3 | -2.6 | -1.8 | 3.173", "12.5 | 27.0 | 136.9 | 6.5 | -3.4 | -2.0 | 3.245", "15.0 | 29.7 | 186.2 | 7.8 | -4.2 | -2.1 | 3.317", "17.5 | 31.8 | 239.2 | 9.2 | -5.1 | -2.1 | 3.389", "20.0 | 33.4 | 295.0 | 10.5 | -5.7 | -2.3 | 3.461", "22.5 | 34.2 | 352.1 | 11.3 | -6.2 | -3.1 | 3.534", "25.0 | 34.2 | 409.1 | 12.1 | -6.8 | -3.8 | 3.606", "27.5 | 22.2 | 459.6 | 6.6 | -8.1 | -9.0 | 3.678"]}, "tests_of_stability_r2SCAN": {"columns": ["strain_percent", "lowest_phonon", "stiffness_of_the_softest_long_wave_GPa"], "rows": ["12.5 | 3.22 THz at Γ | 59.8", "17.5 | 2.04 THz at q = (0, 0.5, 0) | 12.3", "20.0 | 2.27i THz at q = (0, 0.5, 0) | -111.6"]}, "path_PBEsol_strain_percent_and_stress_GPa": "0.0 0.01; 1.0 3.12; 2.5 7.45; 5.0 13.9; 7.5 19.2; 10.0 23.6; 12.5 27.0; 15.0 29.5; 17.5 31.5; 20.0 33.1; 22.5 33.9; 25.0 33.9; 27.5 22.2", "path_RPBE_strain_percent_and_stress_GPa": "0.0 0.0; 1.0 2.8; 2.5 6.7; 5.0 12.5; 7.5 17.3; 10.0 21.2; 12.5 24.2; 15.0 26.4; 17.5 28.1; 20.0 29.6; 22.5 30.7; 24.1 30.8; 25.0 30.8; 26.2 30.4; 27.5 29.1", "at_the_highest_stress_r2SCAN": {"space_group": "Cmcm (63)", "stresses_xx_yy_zz_yz_xz_xy_GPa_tension_positive": [0.0, -0.01, 34.2, 0.0, 0.0, 0.0], "bonds_in_the_cell_with_their_lengths_unstrained_and_here_ang": ["2 Al–Al: 2.88 to 3.53", "8 V–C: 2.01 to 2.17", "4 Al–Al: 2.88 to 3.00", "8 V–Al: 2.72 to 2.78", "4 V–Al: 2.72 to 2.77", "4 V–C: 2.01 to 1.95"], "structure": {"cell_ang": [[0.0, 0.0, 3.534], [0.0, -2.421, -1.767], [12.299, 0.0, 0.0]], "atoms_ang": ["V 7.155 -1.673 0.000", "V 1.005 -0.748 1.767", "V 5.145 -0.748 1.767", "V 11.294 -1.673 0.000", "Al 3.075 -1.326 0.000", "Al 9.225 -1.095 1.767", "C 0.000 0.000 0.000", "C 6.150 0.000 0.000"]}}, "notes_on_the_results": {"doubts": ["At the highest stress, r²SCAN has a state with moments of up to 0.32 μB that is 4.3 meV an atom lower. On the same structure its stress is about 31.8 GPa, against 34.2 without spin."]}, "run_times": ["r²SCAN relaxation of the crystal, in VASP (8 atoms): 649 s on 32 vCPUs (AMD EPYC).", "r²SCAN relaxations along the path, in VASP, 3 runs (8 atoms): 420 to 2,453 s each on 32 vCPUs (AMD EPYC, Intel Xeon).", "r²SCAN single point at the peak, and a trial of moments, in VASP (8 atoms): 568 s on 32 vCPUs (AMD EPYC).", "r²SCAN phonons and stiffness of the unstrained crystal, in VASP (32 atoms): 9,220 s on 32 vCPUs (AMD EPYC).", "r²SCAN phonons and stiffness of the strained crystal, in VASP, 3 runs (32 atoms): 13,043 to 16,539 s each on 32 vCPUs (AMD EPYC, Intel Xeon).", "PBEsol relaxation of the crystal, in VASP (8 atoms): 144 s on 32 vCPUs (AMD EPYC).", "PBEsol relaxations along the path, in VASP, 2 runs (8 atoms): 263 to 1,486 s each on 32 vCPUs (AMD EPYC).", "RPBE relaxation of the crystal, in VASP (8 atoms): 146 s on 32 vCPUs (AMD EPYC).", "RPBE relaxations along the path, in VASP, 2 runs (8 atoms): 453 to 1,248 s each on 32 vCPUs (AMD EPYC)."]}